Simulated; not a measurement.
{"formula": "Pb3Si2B6O16", "space_group": "P-1", "property": "orbital make-up of the electronic states", "method": {"name": "r²SCAN, with Löwdin's projections of the states", "program": "our DFT code", "known_error": "In our tests on 61 crystals, our DFT code and VASP agreed within 0.05 eV on a centre and 1 point on a share nine times in ten, but another choice of orbitals often changes a share by 10 to 60% of itself, and typically moves a centre by 0.1 eV, or by 0.3 for an early metal's d and 0.7 for a metal's p."}, "notes": ["Our DFT code projects the states on free atoms' orbitals, made orthogonal by Löwdin's method, and our own script averages over energy, so counts and shares are approximate.", "A shell's centre is the mean energy of the middle 80% of its filled states, over all its element's atoms, and its marks are the means around their 10% and 90% points. Its count includes its share of the bonds, so a formally empty shell has one too.", "What a shell has below the lowest energy that is counted, as in the 2s bands of N, O and F, is left out, so its count can be short.", "Energies are from the valence-band top, and states are counted down to −12 eV, or −17 for Pb 6s. A shell may have gaps between its marks, so its centre is a mean and needn't be a level. Weight in a distant band can pull a mark far out, and the centre too.", "The shares of the highest filled and the lowest empty state are means over any states that are degenerate with them. Those within 0.3 eV can differ, since a flatter band nearby can outweigh that state.", "The rest of the states lies in shells that aren't named, such as most elements' outer s, or in no orbital, as between the atoms.", "These states are calculated without spin–orbit coupling, which would split Pb 6p.", "The remaining notes are on the crystal's structure and ground state.", "The gap in r²SCAN is typically 20 to 30% too narrow, by our tests.", "With spin–orbit coupling a gap in r²SCAN is usually too narrow, so it needn't be nearer the real one than the gap without."], "values": {"filled_shells": {"Pb 6s": {"electrons_per_atom": 1.9, "centre_eV": -5.02, "lower_mark_eV": -7.5, "upper_mark_eV": -0.5}, "Pb 6p": {"electrons_per_atom": 0.8, "centre_eV": -3.16, "lower_mark_eV": -5.7, "upper_mark_eV": -1.2}, "Si 3p": {"electrons_per_atom": 0.9, "centre_eV": -5.23, "lower_mark_eV": -7.8, "upper_mark_eV": -2.1}, "B 2p": {"electrons_per_atom": 1.1, "centre_eV": -5.73, "lower_mark_eV": -7.9, "upper_mark_eV": -2.9}, "O 2p": {"electrons_per_atom": 5.0, "centre_eV": -3.35, "lower_mark_eV": -7.4, "upper_mark_eV": -0.8}}, "shares_within_0.3_eV_of_the_valence_band_top_percent": {"O 2p": 77, "Pb 6s": 18, "Pb 6p": 3, "B 2p": 1, "the rest": 2}, "shares_within_0.3_eV_of_the_conduction_band_bottom_percent": {"Pb 6p": 76, "O 2p": 10, "B 2p": 2, "Si 3p": 1, "the rest": 11}, "shares_of_the_highest_filled_state_percent": {"O 2p": 75, "Pb 6s": 19, "Pb 6p": 4, "the rest": 2}, "shares_of_the_lowest_empty_state_percent": {"Pb 6p": 77, "O 2p": 8, "B 2p": 2, "the rest": 13}}, "structure": {"cell": {"a": 4.968, "b": 7.397, "c": 8.394, "alpha": 77.52, "beta": 77.97, "gamma": 88.74}, "sites": [["Pb", "1a", 0, 0, 0], ["Pb", "2i", 0.0804, 0.582, 0.7551], ["Si", "2i", 0.2851, 0.1853, 0.5566], ["B", "2i", 0.2835, 0.7483, 0.3035], ["B", "2i", 0.4681, 0.0859, 0.2508], ["B", "2i", 0.4706, 0.3104, 0.9686], ["O", "2i", 0.0121, 0.2938, 0.6232], ["O", "2i", 0.1946, 0.3309, 0.9884], ["O", "2i", 0.2794, 0.1789, 0.3652], ["O", "2i", 0.2894, 0.9812, 0.678], ["O", "2i", 0.3351, 0.9373, 0.2056], ["O", "2i", 0.3549, 0.6192, 0.1849], ["O", "2i", 0.4074, 0.7774, 0.9033], ["O", "2i", 0.4417, 0.7047, 0.4341]], "relaxed_in": "r²SCAN", "starting_structure": "a guess, made by putting other elements into another crystal's structure, and relaxing or resizing it with learned potentials"}, "ground_state": {"method": "r²SCAN", "program": "our DFT code", "energy_above_hull_meV_per_atom": 2, "magnetic_order": "none"}, "run_times": {"this_property": ["Our DFT code, r²SCAN single point with density of states (27 atoms, 60 k-points, 672-point k-mesh for the density of states): 1.9 min on 16 vCPUs (Intel Xeon)."]}}